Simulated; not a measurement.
{"formula": "YBi3Mo2O12", "space_group": "C2/c", "property": "band gap", "method": {"name": "HSE06, without phonons or spin–orbit coupling, but for the values that name the coupling", "program": "dft", "known_error": "In our tests on 25 oxides of early transition metals to which it gave 2 to 4 eV, HSE06 missed the measured gap, mostly an edge of absorption, by 0.4 eV on average, and was usually too wide."}, "notes": ["HSE06's band edges were sought on its k-mesh, at points where the ground state's bands lie at or near their edges, and where its own levels pointed to a narrower gap. So a place that symmetry doesn't fix is usually taken from those bands, and is only rough.", "The change that spin–orbit coupling makes to the gap is from HSE06 made self-consistent with it.", "HSE06's band edges weren't searched for again with the coupling, so its gap with that may really be narrower.", "Coordinates of k are in the reciprocal axes of the conventional cell."], "caution": "The crystal's structure or ground state is in some doubt; see the notes after the results.", "values": {"band_gap_eV": 3.94, "gap_type": "indirect", "valence_top_at": "near k = (0.62, 0.11, −0.53)", "conduction_bottom_at": "near k = (0.19, 0.01, −0.46)", "least_direct_gap_eV": 3.97, "least_direct_gap_at": "near k = (0.39, 0.12, −0.49)", "band_gap_with_spin_orbit_eV": 3.75, "least_direct_gap_with_spin_orbit_eV": 3.78}, "structure": {"cell": {"a": 17.039, "b": 11.564, "c": 5.514, "beta": 106.67}, "sites": [["Y", "4e", 0, 0.1066, 0.25], ["Bi", "4e", 0, 0.6549, 0.25], ["Bi", "8f", 0.1589, 0.115, 0.934], ["Mo", "8f", 0.1654, 0.3701, 0.4148], ["O", "8f", 0.0569, 0.2126, 0.0098], ["O", "8f", 0.0883, 0.0193, 0.5908], ["O", "8f", 0.0937, 0.4583, 0.205], ["O", "8f", 0.1083, 0.2798, 0.5783], ["O", "8f", 0.2183, 0.2891, 0.241], ["O", "8f", 0.2419, 0.4528, 0.6323]], "relaxed_in": "r²SCAN", "starting_structure": "a guess, made by putting other elements into another crystal's structure, and relaxing or resizing it with learned potentials"}, "ground_state": {"method": "r²SCAN", "program": "dft", "energy_above_hull_meV_per_atom": 0, "band_gap_eV": 3.17, "band_gap_with_spin_orbit_eV": 3.02, "magnetic_order": "none"}, "notes_on_the_results": {"notes": ["At their nearest, the two edges' k-points lie 0.17 Å⁻¹ apart.", "The remaining notes are on the crystal's structure and ground state.", "The ground state's band edges weren't searched for again with spin–orbit coupling, so its gap with that may be too wide."]}, "run_times": {"this_property": ["HSE06 single point with band energies, 2 runs (36 atoms): 32 s (9 k-points, bands at 3 k-points) and 41 s (12 k-points, bands at 6 k-points) on 16 vCPUs (AMD EPYC).", "HSE06+SOC single point with band energies (36 atoms, 9 k-points, bands at 3 k-points): 2.6 min on 32 vCPUs (AMD EPYC).", "Together these used 1.7 vCPU-hours."]}}